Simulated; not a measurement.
{"property": "how strain changes a point defect's energies", "host": "wurtzite BeO", "formula": "BeO", "defect": "Li on a site of Be paired with Li on a site of Be", "symbol": "Li_Be–Li_Be", "method": "Plane-wave PAW DFT, in a supercell of 300 sites with one k-point at Γ, Gaussian smearing of 0.01 eV and no symmetry, at 0 K and without vibrations, dispersion or spin–orbit coupling. Each charge starts from its own lowest site, structure and spin, which a search of many sites, rebonded shapes and random moves had found in r²SCAN and HSE06, without strain and with an older build. At the charges 0 and +1 the start is instead a lower state that another HSE06 run had found. HSE06 relaxed the atoms to 0.005 eV/Å without strain, and to 0.01 at each strain of the series. DD-r²SCAN, r²SCAN and HSEsol each moved the atoms again, without strain. Each method has its own lattice and elastic constants, and its cutoff's middle is 510 eV in HSE06, 570 eV in DD-r²SCAN, 570 eV in r²SCAN and 570 eV in HSEsol. DD-r²SCAN is a dielectric-dependent global hybrid on r²SCAN, whose 33.8% of exact exchange is the inverse of r²SCAN's optical permittivity. G₀W₀ gives only the slope of the host's gap, on r²SCAN's orbitals and lattice and among 6×6×4 k-points. Each relaxed cell was searched for lower electronic states, with an open shell's net spin held. A strained one starts from the unstrained structure and magnetic order, so another form may come lower under strain. Dipoles come from the stress less the perfect supercell's, averaged over the defect's own symmetry. Charged formation energies have Kumagai and Oba's correction, with r²SCAN's static permittivity and its slope in the strain. Their dipoles take the band edge's own slope, in place of the program's estimated offset.", "known_error": "Against measurements, and as a share of their mean size, HSE06 missed the volumes of 12 dopants in Si, Ge, GaAs and diamond by 20% on average, the pressure shifts of 16 levels in Si, Ge, GaAs and InP by 19%, and the traceless dipoles of 6 defects in Si and diamond by 26%, with every clear sign right. Most of those levels' shifts are largely the band's own. No other host was checked, and so no oxide or nitride.", "definitions": "Strain and stress are positive in tension. The conventional cell's a lies along x and its b in the plane of x and y, and tensors are listed as xx, yy, zz, yz, xz and xy. The elastic dipole is minus the formation energy's slope in the strain, with the atoms' chemical potentials fixed. The relaxation volume is that energy's slope in the pressure, where 1 Å³ is 6.24 meV/GPa. It's the crystal's change of volume at a fixed number of sites. An atom's listed neighbours are only its nearest, and may leave out bonds that are over about a tenth longer. A charged defect's values depend on where its electrons go, and have the Fermi level tied to the valence band's top unless they name the conduction band. Where a strain splits either edge, dipoles and slopes take its mean, while the series takes the highest valence state and the lowest conduction one. Under biaxial strain the crystal is a film on the named plane with a free face, and under uniaxial stress a bar along the named direction with free sides, both by linear elasticity. Slopes are for the printed orientation under each equivalent plane or direction. The series takes at each sign the one that lowers the energy most, as if the defect could turn. Each charge is oriented and turned by itself, so the difference of two charges' printed slopes needn't be a level's. The values hold only for the printed form and its copies under the host's symmetry. Any form on an unlike site or along an unlike bond (basal instead of along c, or the reverse) wasn't strained, though it can lie close in energy and have slopes of the other sign.", "notes": ["By the search and further runs it can also take the charge -2, at which it wasn't strained.", "r²SCAN has no value for the charge +1, since its spin was shared out differently."], "host_crystal": {"space_group": "P6_3mc", "a_b_c_Å": {"HSE06": [2.684, 2.684, 4.357], "DD-r²SCAN": [2.669, 2.669, 4.333], "r²SCAN": [2.691, 2.691, 4.371], "HSEsol": [2.672, 2.672, 4.336]}, "volume_per_atom_Å3": {"HSE06": 6.8, "DD-r²SCAN": 6.68, "r²SCAN": 6.85, "HSEsol": 6.7}, "bulk_modulus_GPa": {"HSE06": 228, "DD-r²SCAN": 240, "r²SCAN": 225, "HSEsol": 234}, "elastic_constants_in_HSE06_GPa": {"C11": 464, "C12": 128, "C13": 91, "C33": 503, "C44": 150, "C66": 168}, "band_gap_eV": {"HSE06": 9.65, "DD-r²SCAN": 12.01, "r²SCAN": 8.56, "HSEsol": 9.7}, "gap_under_pressure_meV_per_GPa": {"HSE06": 50.0, "DD-r²SCAN": 50.8, "r²SCAN": 49.3, "HSEsol": 49.5, "G₀W₀": 54.0}, "dipole_to_add_per_unit_charge_for_the_conduction_band_in_HSE06_eV": [12.8, 12.8, 8.6, 0.0, 0.0, 0.0]}, "states": [{"charge": 1, "net_spin_μB": 1, "structure_in_HSE06": {"point_group_within_0.04_Å": "1", "in_words": "One Li has 2 O at 1.77 to 1.80 Å, 1 O at 2.01 Å and 1 Li at 2.51 Å, and lies 0.38 Å from a site of Be, which in the perfect crystal has 4 neighbours at a mean 1.64 Å. One Li has 4 O at 1.70 to 1.84 Å and 2 Be at 2.39 Å, and lies 0.43 Å from a site of Be, which in the perfect crystal has 4 neighbours at a mean 1.64 Å. The host's other largest moves are O by 0.68 Å, O by 0.66 Å and Be by 0.37 Å. The largest moments, in μB, are 0.68 on O.", "nearest_atoms_Å": ["Li -0.74 -1.01 -0.12", "Li 0.74 1.01 0.12", "O 1.92 0.12 -0.73", "O 0.37 1.00 1.78", "O -0.14 2.18 -0.81", "O 0.50 -2.13 -0.69", "O -0.99 -1.28 1.64", "O -0.86 0.89 -0.79", "O -2.49 -2.18 -0.69", "Be 3.12 0.94 -0.12", "Be 1.72 0.22 2.15", "Be 2.02 3.49 0.03"]}, "Bader_charges_and_volumes_in_HSE06": "Li +0.89 e and 2.9 Å³; Li +0.86 e and 2.4 Å³; the perfect host's Be +1.75 e and 1.4 Å³; the perfect host's O -1.75 e and 12.2 Å³", "elastic_dipole_eV": {"HSE06": [16.4, 9.7, 25.8, 0.0, -0.1, -7.8], "DD-r²SCAN": [17.1, 9.9, 26.6, -0.2, -0.2, -8.2], "HSEsol": [15.4, 9.5, 25.6, -0.2, -0.4, -7.7]}, "relaxation_volume_Å3": {"HSE06": 12.2, "DD-r²SCAN": 11.9, "HSEsol": 11.5}, "relaxation_volume_with_the_Fermi_level_at_the_conduction_band_Å3": {"HSE06": 20.2, "DD-r²SCAN": 20.1, "HSEsol": 19.5}, "slopes_of_the_formation_energy": {"meV_per_%_of_biaxial_strain": {"(0 0 1)": {"HSE06": -167, "DD-r²SCAN": -176, "HSEsol": -154}}, "meV_per_%_of_strain_under_uniaxial_stress": {"[1 0 0]": {"HSE06": -105, "DD-r²SCAN": -111, "HSEsol": -94}, "[1 1 0]": {"HSE06": 42, "DD-r²SCAN": 44, "HSEsol": 45}, "[0 1 0]": {"HSE06": -126, "DD-r²SCAN": -132, "HSEsol": -123}}}}, {"charge": 0, "net_spin_μB": 0, "structure_in_HSE06": {"point_group_within_0.1_Å": "1", "in_words": "One Li has 3 O at 1.79 to 1.80 Å, and lies on a site of Be, which in the perfect crystal has 4 neighbours at a mean 1.64 Å. One Li has 4 O at 1.70 to 1.77 Å and 1 Be at 2.39 Å, and lies 0.38 Å from a site of Be, which in the perfect crystal has 4 neighbours at a mean 1.64 Å. The host's other largest moves are O by 0.67 Å, O by 0.66 Å and Be by 0.36 Å.", "nearest_atoms_Å": ["Li -0.78 -1.05 -0.12", "Li 0.79 1.05 0.12", "O 2.08 0.34 -0.72", "O 0.54 1.23 1.79", "O -0.73 1.08 -0.79", "O 0.01 2.37 -0.79", "O 0.68 -1.92 -0.68", "O -2.27 -1.91 -0.67", "O -0.81 -1.06 1.69", "Be 1.87 0.44 2.16", "Be 2.17 3.69 0.04"]}, "Bader_charges_and_volumes_in_HSE06": "Li +0.88 e and 2.7 Å³; Li +0.86 e and 2.4 Å³", "elastic_dipole_eV": {"HSE06": [20.4, 8.3, 20.5, 0.8, 1.4, -7.1], "DD-r²SCAN": [20.5, 8.2, 20.8, 0.8, 1.3, -7.4], "r²SCAN": [19.7, 7.8, 20.1, 0.8, 1.3, -7.1], "HSEsol": [19.9, 8.2, 20.2, 0.7, 1.3, -7.1]}, "relaxation_volume_Å3": {"HSE06": 11.5, "DD-r²SCAN": 11.0, "r²SCAN": 11.3, "HSEsol": 11.0}, "slopes_of_the_formation_energy": {"meV_per_%_of_biaxial_strain": {"(0 0 1)": {"HSE06": -213, "DD-r²SCAN": -213, "r²SCAN": -205, "HSEsol": -206}}, "meV_per_%_of_strain_under_uniaxial_stress": {"[1 0 0]": {"HSE06": -155, "DD-r²SCAN": -157, "r²SCAN": -151, "HSEsol": -150}, "[1 1 0]": {"HSE06": 35, "DD-r²SCAN": 38, "r²SCAN": 37, "HSEsol": 37}, "[0 1 0]": {"HSE06": -119, "DD-r²SCAN": -122, "r²SCAN": -117, "HSEsol": -117}}}}, {"charge": -1, "net_spin_μB": 1, "structure_in_HSE06": {"point_group_within_0.04_Å": "m", "in_words": "One Li has 4 O at 1.76 to 1.86 Å, and lies on a site of Be, which in the perfect crystal has 4 neighbours at a mean 1.64 Å. One Li has 3 O at 1.75 to 1.78 Å and 1 O at 1.95 Å, and lies on a site of Be, which in the perfect crystal has 4 neighbours at a mean 1.64 Å. The largest moments, in μB, are 0.74 on O.", "nearest_atoms_Å": ["Li -0.69 0.40 1.11", "Li 0.69 -0.40 -1.11", "O -0.78 0.45 -1.55", "O -2.10 -0.52 0.59", "O -0.61 2.08 0.59", "O 0.73 -2.12 -1.55", "O 2.21 0.43 -1.55", "O -0.58 0.33 2.94", "O 0.91 -0.52 0.83"]}, "Bader_charges_and_volumes_in_HSE06": "Li +0.87 e and 2.4 Å³; Li +0.87 e and 2.4 Å³", "elastic_dipole_eV": {"HSE06": [18.6, 18.9, 5.5, -1.3, 2.3, 0.3], "DD-r²SCAN": [19.0, 19.4, 5.8, -1.2, 2.2, 0.3], "r²SCAN": [17.8, 18.2, 4.2, -1.4, 2.5, 0.4], "HSEsol": [18.4, 18.8, 4.6, -1.4, 2.4, 0.3]}, "relaxation_volume_Å3": {"HSE06": 10.1, "DD-r²SCAN": 9.8, "r²SCAN": 9.6, "HSEsol": 9.6}, "relaxation_volume_with_the_Fermi_level_at_the_conduction_band_Å3": {"HSE06": 2.1, "DD-r²SCAN": 1.7, "r²SCAN": 1.7, "HSEsol": 1.6}, "slopes_of_the_formation_energy": {"meV_per_%_of_biaxial_strain": {"(0 0 1)": {"HSE06": -355, "DD-r²SCAN": -363, "r²SCAN": -345, "HSEsol": -354}}, "meV_per_%_of_strain_under_uniaxial_stress": {"[1 0 0], [0 1 0]": {"HSE06": -131, "DD-r²SCAN": -134, "r²SCAN": -127, "HSEsol": -130}, "[1 1 0]": {"HSE06": -138, "DD-r²SCAN": -142, "r²SCAN": -135, "HSEsol": -137}}}}], "levels": [{"transition": "(+1/0)", "above_the_valence_band_eV": {"HSE06": 0.25, "DD-r²SCAN": 1.38, "HSEsol": 0.2}, "growth_of_its_distance_from_the_valence_band_meV_per_GPa": {"HSE06": -4, "DD-r²SCAN": -6, "HSEsol": -3}, "growth_of_its_distance_from_the_conduction_band_meV_per_GPa": {"HSE06": 54, "DD-r²SCAN": 57, "HSEsol": 53}}, {"transition": "(0/-1)", "notes": ["These charges' lowest forms are different centres, on unlike sites, along unlike axes or with their parts exchanged. So this level and its shifts hold only if the defect can move from one to the other.", "In r²SCAN it lies outside the gap."], "above_the_valence_band_eV": {"HSE06": 0.95, "DD-r²SCAN": 1.74, "r²SCAN": -0.17, "HSEsol": 1.04}, "growth_of_its_distance_from_the_valence_band_meV_per_GPa": {"HSE06": -9, "DD-r²SCAN": -7, "r²SCAN": -11, "HSEsol": -9}, "growth_of_its_distance_from_the_conduction_band_meV_per_GPa": {"HSE06": 59, "DD-r²SCAN": 58, "r²SCAN": 60, "HSEsol": 59}}], "agreement_of_the_methods": "Each of the defect's volumes and slopes has 3 to 4 methods. Of the 20 that aren't close to zero, they agree on every sign, and their range is a median 5% of the largest size. They agree on the order of the charges' volumes.", "series_in_HSE06": {"hydrostatic_pressure": {"volume_change_%": [-1.5, 0.0, 1.5], "pressure_GPa": [3.52, 0.0, -3.31], "band_gap_eV": [9.822, 9.65, 9.482], "charge_+1": {"change_in_formation_energy_meV": [256, 0, -262], "the_same_at_the_conduction_band_meV": [428, 0, -430], "mean_distance_from_Li_to_its_2_nearest_O_Å": [1.776, 1.783, 1.791], "mean_distance_from_Li_to_its_4_nearest_O_Å": [1.734, 1.743, 1.752]}, "charge_0": {"change_in_formation_energy_meV": [244, 0, -248], "mean_distance_from_Li_to_its_3_nearest_O_Å": [1.788, 1.797, 1.805], "mean_distance_from_Li_to_its_4_nearest_O_Å": [1.725, 1.735, 1.746]}, "charge_-1": {"change_in_formation_energy_meV": [214, 0, -215], "mean_distance_from_Li_to_its_4_nearest_O_Å": [1.799, 1.812, 1.825]}, "(+1/0)_above_the_valence_band_eV": [0.241, 0.253, 0.266], "(0/-1)_between_different_centres_above_the_valence_band_eV": [0.919, 0.949, 0.981]}, "biaxial_strain_on_(0 0 1)": {"strain_%": [-2.0, -1.0, 0.0, 1.0, 2.0], "stress_GPa": [-12.24, -5.85, 0.0, 5.35, 10.21], "volume_change_per_unit_strain": 1.64, "band_gap_eV": [9.956, 9.838, 9.65, 9.426, 9.205], "rise_of_the_valence_top_beyond_its_mean_slope_meV": [127, 33, 0, -5, -15], "charge_+1": {"change_in_formation_energy_meV": [389, 183, 0, -186, -405], "the_same_at_the_conduction_band_meV": [695, 371, 0, -410, -850], "mean_distance_from_Li_to_its_2_nearest_O_Å": [1.767, 1.775, 1.783, 1.792, 1.801], "mean_distance_from_Li_to_its_4_nearest_O_Å": [1.73, 1.736, 1.743, 1.75, 1.758]}, "charge_0": {"change_in_formation_energy_meV": [373, 200, 0, -225, -472], "mean_distance_from_Li_to_its_3_nearest_O_Å": [1.779, 1.788, 1.797, 1.806, 1.815], "mean_distance_from_Li_to_its_4_nearest_O_Å": [1.721, 1.728, 1.735, 1.744, 1.752]}, "charge_-1": {"change_in_formation_energy_meV": [554, 316, 0, -355, -712], "mean_distance_from_Li_to_its_4_nearest_O_Å": [1.78, 1.796, 1.812, 1.829, 1.848]}, "(+1/0)_above_the_valence_band_eV": [0.236, 0.27, 0.253, 0.214, 0.186], "(0/-1)_between_different_centres_above_the_valence_band_eV": [1.13, 1.064, 0.949, 0.819, 0.709]}, "uniaxial_stress_along_[1 0 0]_unless_another_is_named": {"strain_%": [-1.0, 0.0, 1.0], "stress_GPa": [-4.33, 0.0, 4.08], "volume_change_per_unit_strain": 0.62, "band_gap_eV": [9.714, 9.65, 9.565], "rise_of_the_valence_top_beyond_its_mean_slope_meV": [18, 0, -1], "charge_+1": {"direction": ["[1 1 0]", null, "[0 1 0]"], "change_in_formation_energy_meV": [-30, 0, -132], "the_same_at_the_conduction_band_meV": [34, 0, -217], "mean_distance_from_Li_to_its_2_nearest_O_Å": [1.78, 1.783, 1.788], "mean_distance_from_Li_to_its_4_nearest_O_Å": [1.745, 1.743, 1.749]}, "charge_0": {"direction": ["[1 1 0]", null, "[1 0 0]"], "change_in_formation_energy_meV": [-40, 0, -161], "mean_distance_from_Li_to_its_3_nearest_O_Å": [1.794, 1.797, 1.801], "mean_distance_from_Li_to_its_4_nearest_O_Å": [1.736, 1.735, 1.741]}, "charge_-1": {"direction": ["[1 0 0]", null, "[1 1 0]"], "change_in_formation_energy_meV": [109, 0, -139], "mean_distance_from_Li_to_its_4_nearest_O_Å": [1.806, 1.812, 1.819]}, "(+1/0)_above_the_valence_band_eV": [0.242, 0.253, 0.223], "(0/-1)_between_different_centres_above_the_valence_band_eV": [1.098, 0.949, 0.971]}}, "run_times": ["HSE06 relaxation and search for lower states of the perfect supercell, in the DFT code (300 atoms): 28 s on one H200.", "HSE06 relaxation and search for lower states, in the DFT code, 3 runs (300 atoms): 30 to 36 s each on one H100.", "HSE06 relaxations and searches for lower states under strain of the perfect supercell, in the DFT code, 5 runs (300 atoms): 34 to 61 s each on one H200.", "HSE06 relaxations and searches for lower states under strain, in the DFT code, 3 runs (300 atoms): 149 to 213 s each on one H100.", "DD-r²SCAN relaxation and search for lower states of the perfect supercell, in the DFT code (300 atoms): 45 s on one H200.", "DD-r²SCAN relaxation and search for lower states, in the DFT code, 3 runs (300 atoms): 38 to 58 s each on one H100.", "r²SCAN relaxation and search for lower states of the perfect supercell, in the DFT code (300 atoms): 181 s on 8 vCPUs (AMD EPYC).", "r²SCAN relaxation and search for lower states, in the DFT code, 3 runs (300 atoms): 177 to 818 s each on 8 vCPUs (AMD EPYC 9755).", "HSEsol relaxation and search for lower states of the perfect supercell, in the DFT code (300 atoms): 61 s on one H200.", "HSEsol relaxation and search for lower states, in the DFT code, 3 runs (300 atoms): 40 to 48 s each on one H100."]}